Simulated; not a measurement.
{"formula": "TlCeAgS3", "space_group": "Cmcm", "property": "Bader charges", "method": {"name": "r²SCAN+rVV10, with Bader's analysis of the density", "program": "our DFT code", "known_error": "In our tests on over 100 crystals, our DFT code's and VASP's mean charges of an element differed by 0.01 e in the median, and by about 0.3 e at most, in perchlorates, where our DFT code's match a calculation with all the electrons."}, "notes": ["A Bader charge is not an oxidation state: in a salt it's usually smaller, and in an alloy it also counts how the atoms share the space.", "Our own script averages the atoms' charges, and gives any maximum of the density on a bond between two like atoms of a non-metal or metalloid to those atoms.", "The values leave out spin–orbit coupling.", "The remaining notes are on the crystal's structure and ground state.", "r²SCAN leaves the 4f electron of trivalent Ce at the Fermi level, which can make an insulator a metal. A partly filled 4f shell has several states in r²SCAN, and a calculation can end in one that is up to 0.1 eV per atom above the lowest.", "r²SCAN+rVV10 puts Cu's and Ag's filled d levels too high, so such a compound's gap is typically 0.6 to 1.1 eV too narrow, and can close.", "With spin–orbit coupling a gap in r²SCAN+rVV10 is usually too narrow, so it needn't be nearer the real one than the gap without."], "caution": "The crystal's structure or ground state is in some doubt; see the notes after the results.", "structure": {"cell": {"a": 4.116, "b": 13.442, "c": 10.608}, "sites": [["Tl", "4c", 0, 0.2655, 0.25], ["Ag", "4c", 0, 0.5576, 0.25], ["Ce", "4a", 0, 0, 0], ["S", "4c", 0, 0.9399, 0.25], ["S", "8f", 0, 0.3685, 0.5368]], "relaxed_in": "r²SCAN+rVV10", "starting_structure": "a guess, made by putting other elements into another crystal's structure, and relaxing or resizing it with learned potentials"}, "values": {"mean_charges_e": {"Tl": 0.65, "Ag": 0.31, "Ce": 1.93, "S": -0.96}, "mean_basin_volumes_Å3": {"Tl": 28.9, "Ag": 18.9, "Ce": 18.3, "S": 26.9}}, "ground_state": {"method": "r²SCAN+rVV10", "program": "our DFT code", "energy_above_hull_meV_per_atom": 0, "magnetic_order": "none"}, "notes_on_the_results": {"notes": ["The remaining notes are on the crystal's structure and ground state.", "Its Ce comes out tetravalent, with no moment, which is doubtful in a compound without N, O, F or Cl: in our tests Ce was trivalent in all 30 such compounds that had a gap and a measured structure, though most of their formulas ask for that. So the real crystal, if it exists, may have moments on Ce, and then a narrower gap or none, whatever the method's usual error."]}, "run_times": {"this_property": ["Our DFT code, r²SCAN+rVV10 single point with Bader charges (12 atoms, 144 k-points): 79 s on 4 vCPUs (Intel Xeon)."]}}